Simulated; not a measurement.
{"series": "Interstitials diffusing along the coincidence interface of B20 CoSi(001) with Ru(0001)", "what_changes": "the moving element", "about": "These values are gathered from the members' own records, and the series may have further members that aren't given here. A pair of members is compared in the methods that have both. The methods disagree on it if two put it in opposite orders, each by more than any stated margin, and it's otherwise too close to tell if one is within that margin. Signs are counted likewise. A percentage is null where the mean size is within the margin. Agreement between methods doesn't show that they're right.", "quantities": [{"quantity": "migration barrier in the easiest direction, in eV", "methods_and_checks": ["r²SCAN forms and saddles in the DFT code, from a learned potential's search, with the other methods as single points on those structures, scaled to their own lattices. They're at 0 K, with one defect in a small periodic cell. Each migration barrier counts from the lowest state in its own cell, so an interface that binds the mover can have a higher one than the crystal and still carry more. A migration barrier leaves out the cost of forming the defect. Antisites weren't sought beside a guest, while one of the host's own defects stands for any small group that was found with that atom less or more. Guests weren't tried inside the liner or cap. This sort missed its lab check, of activation energies along wires' interfaces. Differences between liners or caps were off by 0.39 eV, or 128% of their measured size. Real liners and caps are often amorphous, and ours are crystals."], "members": [{"member": "C as an interstitial", "note": "For C as an interstitial, at the interface: in r²SCAN, the cell without the defect is magnetic, which may be an artefact. For C as an interstitial, at the interface: it probably lies lower just beyond the searched zone, so it may not stay at the interface. For C as an interstitial, at the interface: the final single point at its lowest form is magnetic, which lowers it by 0.21 eV in r²SCAN, and it wasn't relaxed in that state. For C as an interstitial, at the interface: the final single point at its highest point along [100] is magnetic, which lowers it by 0.20 eV in r²SCAN, and it wasn't relaxed in that state. r²SCAN gives CoSi moments here that are probably that functional's error, and which have moved its values at such interfaces by up to about 30%. So the other methods are the better guide.", "r²SCAN": 1.33, "PBEsol": 1.31, "RPBE": 1.22}, {"member": "O as an interstitial", "note": "For O as an interstitial, at the interface: in r²SCAN, the cell without the defect is magnetic, which may be an artefact. For O as an interstitial, at the interface: the final single point at its lowest form is magnetic, which lowers it by 0.30 eV in r²SCAN, and it wasn't relaxed in that state. For O as an interstitial, at the interface: the final single point at its highest point along [100] is magnetic, which lowers it by 0.20 eV in r²SCAN, and it wasn't relaxed in that state. r²SCAN gives CoSi moments here that are probably that functional's error, and which have moved its values at such interfaces by up to about 30%. So the other methods are the better guide.", "r²SCAN": 1.59, "PBEsol": 1.39, "RPBE": 1.35}, {"member": "the Si interstitial", "note": "In the perfect crystal its lowest form is Si on Co and what that has displaced, which in r²SCAN is 0.55 eV under the lowest listed one with no antisite. For the Si interstitial, at the interface: in r²SCAN, the cell without the defect is magnetic, which may be an artefact. For the Si interstitial, at the interface: the final single point at its lowest form is magnetic, which lowers it by 0.28 eV in r²SCAN, and it wasn't relaxed in that state. For the Si interstitial, at the interface: the final single point at its highest point along [100] is magnetic, which lowers it by 0.17 eV in r²SCAN, and it wasn't relaxed in that state. r²SCAN gives CoSi moments here that are probably that functional's error, and which have moved its values at such interfaces by up to about 30%. So the other methods are the better guide.", "r²SCAN": 1.89, "PBEsol": 1.85, "RPBE": 1.66}, {"member": "the Co interstitial", "note": "At the interface its lowest form is Co on Si and what that has displaced, which in r²SCAN is 0.20 eV under the lowest listed one with no antisite. For the Co interstitial, at the interface: its lowest form has an atom on another element's site, and might come apart. For the Co interstitial, at the interface: in r²SCAN, the cell without the defect is magnetic, which may be an artefact. For the Co interstitial, at the interface: the final single point at its lowest form is magnetic, which lowers it by 0.63 eV in r²SCAN and 0.08 eV in RPBE, and it wasn't relaxed in that state. For the Co interstitial, at the interface: the final single point at its highest point along [100] is magnetic, which lowers it by 0.34 eV in r²SCAN, and it wasn't relaxed in that state. r²SCAN gives CoSi moments here that are probably that functional's error, and which have moved its values at such interfaces by up to about 30%. So the other methods are the better guide.", "r²SCAN": 1.89, "PBEsol": 1.61, "RPBE": 1.52}], "agreement": {"margin": 0.05, "all methods": {"on_each_member's_sign": {"agree": 4, "disagree": 0}, "on_each_pair's_order": {"agree": 5, "disagree": 0, "too_close_to_tell": 1}}, "PBEsol against r²SCAN": {"on_each_member's_sign": {"agree": 4, "disagree": 0}, "on_each_pair's_order": {"agree": 5, "disagree": 0, "too_close_to_tell": 1}, "mean_difference": -0.135, "mean_absolute_difference_as_percent_of_the_mean_size": 8.1, "mean_absolute_difference_in_changes_between_members_as_percent_of_their_mean_size": 47.5}, "RPBE against r²SCAN": {"on_each_member's_sign": {"agree": 4, "disagree": 0}, "on_each_pair's_order": {"agree": 5, "disagree": 0, "too_close_to_tell": 1}, "mean_difference": -0.237, "mean_absolute_difference_as_percent_of_the_mean_size": 14.2, "mean_absolute_difference_in_changes_between_members_as_percent_of_their_mean_size": 39.9}}}, {"quantity": "segregation energy of the lowest state, in eV (negative where it's bound)", "methods_and_checks": [{"for": ["C as an interstitial", "O as an interstitial"], "about": "r²SCAN forms and saddles in the DFT code, from a learned potential's search, with the other methods as single points on those structures, scaled to their own lattices. They're at 0 K, with one defect in a small periodic cell. Each migration barrier counts from the lowest state in its own cell, so an interface that binds the mover can have a higher one than the crystal and still carry more. A migration barrier leaves out the cost of forming the defect. Antisites weren't sought beside a guest, while one of the host's own defects stands for any small group that was found with that atom less or more. Guests weren't tried inside the liner or cap. This sort missed its lab check, of activation energies along wires' interfaces. Differences between liners or caps were off by 0.39 eV, or 128% of their measured size. Real liners and caps are often amorphous, and ours are crystals."}, {"for": ["the Si interstitial", "the Co interstitial"], "about": "r²SCAN forms and saddles in the DFT code, from a learned potential's search, with the other methods as single points on those structures, scaled to their own lattices. They're at 0 K, with one defect in a small periodic cell. Each migration barrier counts from the lowest state in its own cell, so an interface that binds the mover can have a higher one than the crystal and still carry more. A migration barrier leaves out the cost of forming the defect. Antisites weren't sought beside a guest, while one of the host's own defects stands for any small group that was found with that atom less or more. Guests weren't tried inside the liner or cap. This sort missed its lab check, of activation energies along wires' interfaces. Differences between liners or caps were off by 0.39 eV, or 128% of their measured size. Real liners and caps are often amorphous, and ours are crystals. The perfect crystal's energy, from which a segregation energy counts, is corrected to a cell of 432 sites, by r²SCAN's change there, in every method. "}], "members": [{"member": "C as an interstitial", "note": "For C as an interstitial, at the interface: in r²SCAN, the cell without the defect is magnetic, which may be an artefact. For C as an interstitial, at the interface: it probably lies lower just beyond the searched zone, so it may not stay at the interface. For C as an interstitial, at the interface: the final single point at its lowest form is magnetic, which lowers it by 0.21 eV in r²SCAN, and it wasn't relaxed in that state. For C as an interstitial, at the interface: the final single point at its highest point along [100] is magnetic, which lowers it by 0.20 eV in r²SCAN, and it wasn't relaxed in that state. r²SCAN gives CoSi moments here that are probably that functional's error, and which have moved its values at such interfaces by up to about 30%. So the other methods are the better guide.", "r²SCAN": -3.33, "PBEsol": -3.33, "RPBE": -3.06}, {"member": "O as an interstitial", "note": "For O as an interstitial, at the interface: in r²SCAN, the cell without the defect is magnetic, which may be an artefact. For O as an interstitial, at the interface: the final single point at its lowest form is magnetic, which lowers it by 0.30 eV in r²SCAN, and it wasn't relaxed in that state. For O as an interstitial, at the interface: the final single point at its highest point along [100] is magnetic, which lowers it by 0.20 eV in r²SCAN, and it wasn't relaxed in that state. For O as an interstitial, in the perfect crystal: the final single point at its lowest form is magnetic, which lowers it by 0.09 eV in r²SCAN, and it wasn't relaxed in that state. r²SCAN gives CoSi moments here that are probably that functional's error, and which have moved its values at such interfaces by up to about 30%. So the other methods are the better guide.", "r²SCAN": -1.88, "PBEsol": -1.86, "RPBE": -1.79}, {"member": "the Si interstitial", "note": "In the perfect crystal its lowest form is Si on Co and what that has displaced, which in r²SCAN is 0.55 eV under the lowest listed one with no antisite. For the Si interstitial, at the interface: in r²SCAN, the cell without the defect is magnetic, which may be an artefact. For the Si interstitial, at the interface: the final single point at its lowest form is magnetic, which lowers it by 0.28 eV in r²SCAN, and it wasn't relaxed in that state. For the Si interstitial, at the interface: the final single point at its highest point along [100] is magnetic, which lowers it by 0.17 eV in r²SCAN, and it wasn't relaxed in that state. For the Si interstitial, in the perfect crystal: its lowest form has an atom on another element's site, and might come apart. r²SCAN gives CoSi moments here that are probably that functional's error, and which have moved its values at such interfaces by up to about 30%. So the other methods are the better guide.", "r²SCAN": -4.68, "PBEsol": -4.65, "RPBE": -4.31}, {"member": "the Co interstitial", "note": "At the interface its lowest form is Co on Si and what that has displaced, which in r²SCAN is 0.20 eV under the lowest listed one with no antisite. For the Co interstitial, at the interface: its lowest form has an atom on another element's site, and might come apart. For the Co interstitial, at the interface: in r²SCAN, the cell without the defect is magnetic, which may be an artefact. For the Co interstitial, at the interface: the final single point at its lowest form is magnetic, which lowers it by 0.63 eV in r²SCAN and 0.08 eV in RPBE, and it wasn't relaxed in that state. For the Co interstitial, at the interface: the final single point at its highest point along [100] is magnetic, which lowers it by 0.34 eV in r²SCAN, and it wasn't relaxed in that state. For the Co interstitial, in the perfect crystal: the final single point at its lowest form is magnetic, which lowers it by 0.38 eV in r²SCAN, 0.07 eV in PBEsol and 0.11 eV in RPBE, and it wasn't relaxed in that state. For the Co interstitial, in the perfect crystal: the final single point at its highest point in any direction is magnetic, which lowers it by 0.29 eV in r²SCAN and 0.08 eV in RPBE, and it wasn't relaxed in that state. r²SCAN gives CoSi moments here that are probably that functional's error, and which have moved its values at such interfaces by up to about 30%. So the other methods are the better guide. In the perfect crystal's larger cell, r²SCAN's final single point has forces of up to 0.58 eV/Å, so that form may lie somewhat lower.", "r²SCAN": -2.75, "PBEsol": -2.78, "RPBE": -2.51}], "agreement": {"margin": 0.05, "all methods": {"on_each_member's_sign": {"agree": 4, "disagree": 0}, "on_each_pair's_order": {"agree": 6, "disagree": 0}}, "PBEsol against r²SCAN": {"on_each_member's_sign": {"agree": 4, "disagree": 0}, "on_each_pair's_order": {"agree": 6, "disagree": 0}, "mean_difference": 0.005, "mean_absolute_difference_as_percent_of_the_mean_size": 0.6, "mean_absolute_difference_in_changes_between_members_as_percent_of_their_mean_size": 2.2}, "RPBE against r²SCAN": {"on_each_member's_sign": {"agree": 4, "disagree": 0}, "on_each_pair's_order": {"agree": 6, "disagree": 0}, "mean_difference": 0.243, "mean_absolute_difference_as_percent_of_the_mean_size": 7.7, "mean_absolute_difference_in_changes_between_members_as_percent_of_their_mean_size": 9.7}}}, {"quantity": "migration barrier in the easiest direction less the perfect crystal's, in eV", "methods_and_checks": ["r²SCAN forms and saddles in the DFT code, from a learned potential's search, with the other methods as single points on those structures, scaled to their own lattices. They're at 0 K, with one defect in a small periodic cell. Each migration barrier counts from the lowest state in its own cell, so an interface that binds the mover can have a higher one than the crystal and still carry more. A migration barrier leaves out the cost of forming the defect. Antisites weren't sought beside a guest, while one of the host's own defects stands for any small group that was found with that atom less or more. Guests weren't tried inside the liner or cap. This sort missed its lab check, of activation energies along wires' interfaces. Differences between liners or caps were off by 0.39 eV, or 128% of their measured size. Real liners and caps are often amorphous, and ours are crystals."], "members": [{"member": "C as an interstitial", "note": "For C as an interstitial, at the interface: in r²SCAN, the cell without the defect is magnetic, which may be an artefact. For C as an interstitial, at the interface: it probably lies lower just beyond the searched zone, so it may not stay at the interface. For C as an interstitial, at the interface: the final single point at its lowest form is magnetic, which lowers it by 0.21 eV in r²SCAN, and it wasn't relaxed in that state. For C as an interstitial, at the interface: the final single point at its highest point along [100] is magnetic, which lowers it by 0.20 eV in r²SCAN, and it wasn't relaxed in that state. r²SCAN gives CoSi moments here that are probably that functional's error, and which have moved its values at such interfaces by up to about 30%. So the other methods are the better guide.", "r²SCAN": 0.72, "PBEsol": 0.72, "RPBE": 0.72}, {"member": "O as an interstitial", "note": "For O as an interstitial, at the interface: in r²SCAN, the cell without the defect is magnetic, which may be an artefact. For O as an interstitial, at the interface: the final single point at its lowest form is magnetic, which lowers it by 0.30 eV in r²SCAN, and it wasn't relaxed in that state. For O as an interstitial, at the interface: the final single point at its highest point along [100] is magnetic, which lowers it by 0.20 eV in r²SCAN, and it wasn't relaxed in that state. For O as an interstitial, in the perfect crystal: the final single point at its lowest form is magnetic, which lowers it by 0.09 eV in r²SCAN, and it wasn't relaxed in that state. r²SCAN gives CoSi moments here that are probably that functional's error, and which have moved its values at such interfaces by up to about 30%. So the other methods are the better guide.", "r²SCAN": 0.47, "PBEsol": 0.42, "RPBE": 0.42}, {"member": "the Si interstitial", "note": "In the perfect crystal its lowest form is Si on Co and what that has displaced, which in r²SCAN is 0.55 eV under the lowest listed one with no antisite. For the Si interstitial, at the interface: in r²SCAN, the cell without the defect is magnetic, which may be an artefact. For the Si interstitial, at the interface: the final single point at its lowest form is magnetic, which lowers it by 0.28 eV in r²SCAN, and it wasn't relaxed in that state. For the Si interstitial, at the interface: the final single point at its highest point along [100] is magnetic, which lowers it by 0.17 eV in r²SCAN, and it wasn't relaxed in that state. For the Si interstitial, in the perfect crystal: its lowest form has an atom on another element's site, and might come apart. r²SCAN gives CoSi moments here that are probably that functional's error, and which have moved its values at such interfaces by up to about 30%. So the other methods are the better guide.", "r²SCAN": 1.09, "PBEsol": 1.08, "RPBE": 0.97}, {"member": "the Co interstitial", "note": "At the interface its lowest form is Co on Si and what that has displaced, which in r²SCAN is 0.20 eV under the lowest listed one with no antisite. For the Co interstitial, at the interface: its lowest form has an atom on another element's site, and might come apart. For the Co interstitial, at the interface: in r²SCAN, the cell without the defect is magnetic, which may be an artefact. For the Co interstitial, at the interface: the final single point at its lowest form is magnetic, which lowers it by 0.63 eV in r²SCAN and 0.08 eV in RPBE, and it wasn't relaxed in that state. For the Co interstitial, at the interface: the final single point at its highest point along [100] is magnetic, which lowers it by 0.34 eV in r²SCAN, and it wasn't relaxed in that state. For the Co interstitial, in the perfect crystal: the final single point at its lowest form is magnetic, which lowers it by 0.38 eV in r²SCAN, 0.07 eV in PBEsol and 0.11 eV in RPBE, and it wasn't relaxed in that state. For the Co interstitial, in the perfect crystal: the final single point at its highest point in any direction is magnetic, which lowers it by 0.29 eV in r²SCAN and 0.08 eV in RPBE, and it wasn't relaxed in that state. r²SCAN gives CoSi moments here that are probably that functional's error, and which have moved its values at such interfaces by up to about 30%. So the other methods are the better guide. In the perfect crystal's larger cell, r²SCAN's final single point has forces of up to 0.58 eV/Å, so that form may lie somewhat lower.", "r²SCAN": 0.49, "PBEsol": 0.32, "RPBE": 0.3}], "agreement": {"margin": 0.05, "all methods": {"on_each_member's_sign": {"agree": 4, "disagree": 0}, "on_each_pair's_order": {"agree": 5, "disagree": 0, "too_close_to_tell": 1}}, "PBEsol against r²SCAN": {"on_each_member's_sign": {"agree": 4, "disagree": 0}, "on_each_pair's_order": {"agree": 5, "disagree": 0, "too_close_to_tell": 1}, "mean_difference": -0.0575, "mean_absolute_difference_as_percent_of_the_mean_size": 8.3, "mean_absolute_difference_in_changes_between_members_as_percent_of_their_mean_size": 26.3}, "RPBE against r²SCAN": {"on_each_member's_sign": {"agree": 4, "disagree": 0}, "on_each_pair's_order": {"agree": 5, "disagree": 0, "too_close_to_tell": 1}, "mean_difference": -0.09, "mean_absolute_difference_as_percent_of_the_mean_size": 13.0, "mean_absolute_difference_in_changes_between_members_as_percent_of_their_mean_size": 30.6}}}, {"quantity": "activation energy of that mover's dilute flux in the easiest direction less the perfect crystal's, in eV (with the segregation energy counted)", "methods_and_checks": [{"for": ["C as an interstitial", "O as an interstitial"], "about": "r²SCAN forms and saddles in the DFT code, from a learned potential's search, with the other methods as single points on those structures, scaled to their own lattices. They're at 0 K, with one defect in a small periodic cell. Each migration barrier counts from the lowest state in its own cell, so an interface that binds the mover can have a higher one than the crystal and still carry more. A migration barrier leaves out the cost of forming the defect. Antisites weren't sought beside a guest, while one of the host's own defects stands for any small group that was found with that atom less or more. Guests weren't tried inside the liner or cap. This sort missed its lab check, of activation energies along wires' interfaces. Differences between liners or caps were off by 0.39 eV, or 128% of their measured size. Real liners and caps are often amorphous, and ours are crystals."}, {"for": ["the Si interstitial", "the Co interstitial"], "about": "r²SCAN forms and saddles in the DFT code, from a learned potential's search, with the other methods as single points on those structures, scaled to their own lattices. They're at 0 K, with one defect in a small periodic cell. Each migration barrier counts from the lowest state in its own cell, so an interface that binds the mover can have a higher one than the crystal and still carry more. A migration barrier leaves out the cost of forming the defect. Antisites weren't sought beside a guest, while one of the host's own defects stands for any small group that was found with that atom less or more. Guests weren't tried inside the liner or cap. This sort missed its lab check, of activation energies along wires' interfaces. Differences between liners or caps were off by 0.39 eV, or 128% of their measured size. Real liners and caps are often amorphous, and ours are crystals. The perfect crystal's energy, from which a segregation energy counts, is corrected to a cell of 432 sites, by r²SCAN's change there, in every method. "}], "members": [{"member": "C as an interstitial", "note": "For C as an interstitial, at the interface: in r²SCAN, the cell without the defect is magnetic, which may be an artefact. For C as an interstitial, at the interface: it probably lies lower just beyond the searched zone, so it may not stay at the interface. For C as an interstitial, at the interface: the final single point at its lowest form is magnetic, which lowers it by 0.21 eV in r²SCAN, and it wasn't relaxed in that state. For C as an interstitial, at the interface: the final single point at its highest point along [100] is magnetic, which lowers it by 0.20 eV in r²SCAN, and it wasn't relaxed in that state. r²SCAN gives CoSi moments here that are probably that functional's error, and which have moved its values at such interfaces by up to about 30%. So the other methods are the better guide.", "r²SCAN": -2.61, "PBEsol": -2.62, "RPBE": -2.35}, {"member": "O as an interstitial", "note": "For O as an interstitial, at the interface: in r²SCAN, the cell without the defect is magnetic, which may be an artefact. For O as an interstitial, at the interface: the final single point at its lowest form is magnetic, which lowers it by 0.30 eV in r²SCAN, and it wasn't relaxed in that state. For O as an interstitial, at the interface: the final single point at its highest point along [100] is magnetic, which lowers it by 0.20 eV in r²SCAN, and it wasn't relaxed in that state. For O as an interstitial, in the perfect crystal: the final single point at its lowest form is magnetic, which lowers it by 0.09 eV in r²SCAN, and it wasn't relaxed in that state. r²SCAN gives CoSi moments here that are probably that functional's error, and which have moved its values at such interfaces by up to about 30%. So the other methods are the better guide.", "r²SCAN": -1.41, "PBEsol": -1.44, "RPBE": -1.37}, {"member": "the Si interstitial", "note": "In the perfect crystal its lowest form is Si on Co and what that has displaced, which in r²SCAN is 0.55 eV under the lowest listed one with no antisite. For the Si interstitial, at the interface: in r²SCAN, the cell without the defect is magnetic, which may be an artefact. For the Si interstitial, at the interface: the final single point at its lowest form is magnetic, which lowers it by 0.28 eV in r²SCAN, and it wasn't relaxed in that state. For the Si interstitial, at the interface: the final single point at its highest point along [100] is magnetic, which lowers it by 0.17 eV in r²SCAN, and it wasn't relaxed in that state. For the Si interstitial, in the perfect crystal: its lowest form has an atom on another element's site, and might come apart. r²SCAN gives CoSi moments here that are probably that functional's error, and which have moved its values at such interfaces by up to about 30%. So the other methods are the better guide.", "r²SCAN": -3.59, "PBEsol": -3.57, "RPBE": -3.35}, {"member": "the Co interstitial", "note": "At the interface its lowest form is Co on Si and what that has displaced, which in r²SCAN is 0.20 eV under the lowest listed one with no antisite. For the Co interstitial, at the interface: its lowest form has an atom on another element's site, and might come apart. For the Co interstitial, at the interface: in r²SCAN, the cell without the defect is magnetic, which may be an artefact. For the Co interstitial, at the interface: the final single point at its lowest form is magnetic, which lowers it by 0.63 eV in r²SCAN and 0.08 eV in RPBE, and it wasn't relaxed in that state. For the Co interstitial, at the interface: the final single point at its highest point along [100] is magnetic, which lowers it by 0.34 eV in r²SCAN, and it wasn't relaxed in that state. For the Co interstitial, in the perfect crystal: the final single point at its lowest form is magnetic, which lowers it by 0.38 eV in r²SCAN, 0.07 eV in PBEsol and 0.11 eV in RPBE, and it wasn't relaxed in that state. For the Co interstitial, in the perfect crystal: the final single point at its highest point in any direction is magnetic, which lowers it by 0.29 eV in r²SCAN and 0.08 eV in RPBE, and it wasn't relaxed in that state. r²SCAN gives CoSi moments here that are probably that functional's error, and which have moved its values at such interfaces by up to about 30%. So the other methods are the better guide. In the perfect crystal's larger cell, r²SCAN's final single point has forces of up to 0.58 eV/Å, so that form may lie somewhat lower.", "r²SCAN": -2.26, "PBEsol": -2.46, "RPBE": -2.21}], "agreement": {"margin": 0.05, "all methods": {"on_each_member's_sign": {"agree": 4, "disagree": 0}, "on_each_pair's_order": {"agree": 6, "disagree": 0}}, "PBEsol against r²SCAN": {"on_each_member's_sign": {"agree": 4, "disagree": 0}, "on_each_pair's_order": {"agree": 6, "disagree": 0}, "mean_difference": -0.055, "mean_absolute_difference_as_percent_of_the_mean_size": 2.6, "mean_absolute_difference_in_changes_between_members_as_percent_of_their_mean_size": 9.9}, "RPBE against r²SCAN": {"on_each_member's_sign": {"agree": 4, "disagree": 0}, "on_each_pair's_order": {"agree": 6, "disagree": 0}, "mean_difference": 0.147, "mean_absolute_difference_as_percent_of_the_mean_size": 6.0, "mean_absolute_difference_in_changes_between_members_as_percent_of_their_mean_size": 12.3}}}]}